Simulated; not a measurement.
{"formula": "Ba4CdRe2O12", "space_group": "R3m", "property": "band gap", "method": {"name": "HSE06, without phonons or spin–orbit coupling, but for the values that name the coupling", "program": "dft", "known_error": "In our tests on 25 oxides of early transition metals to which it gave 2 to 4 eV, HSE06 missed the measured gap, mostly an edge of absorption, by 0.4 eV on average, and was usually too wide."}, "notes": ["The change that spin–orbit coupling makes to the gap is from HSE06 made self-consistent with it.", "Coordinates of k are in the reciprocal axes of the conventional cell."], "values": {"band_gap_eV": 3.33, "gap_type": "direct", "valence_top_at": "zone-boundary point k = (0, 0.5, 1)", "conduction_bottom_at": "zone-boundary point k = (0, 0.5, 1)", "least_direct_gap_eV": 3.33, "band_gap_with_spin_orbit_eV": 3.27, "least_direct_gap_with_spin_orbit_eV": 3.27}, "structure": {"cell": {"a": 5.853, "c": 29.083}, "sites": [["Ba", "3a", 0, 0, 0], ["Ba", "3a", 0, 0, 0.1553], ["Ba", "3a", 0, 0, 0.411], ["Ba", "3a", 0, 0, 0.5779], ["Cd", "3a", 0, 0, 0.8721], ["Re", "3a", 0, 0, 0.2849], ["Re", "3a", 0, 0, 0.7705], ["O", "9b", 0.152, 0.848, 0.3178], ["O", "9b", 0.1559, 0.8441, 0.7394], ["O", "9b", 0.1825, 0.8175, 0.4793], ["O", "9b", 0.1843, 0.8157, 0.9101]], "relaxed_in": "r²SCAN", "starting_structure": "a guess, made by putting other elements into another crystal's structure, and relaxing or resizing it with learned potentials"}, "ground_state": {"method": "r²SCAN", "program": "dft", "energy_above_hull_meV_per_atom": 0, "band_gap_eV": 2.36, "band_gap_with_spin_orbit_eV": 2.31, "magnetic_order": "none"}, "run_times": {"this_property": ["HSE06 single point, 2 runs (19 atoms): 17 s (16 k-points) and 18 s (32 k-points) on 16 vCPUs (Intel Xeon).", "HSE06+SOC single point (19 atoms, 16 k-points): 46 s on 16 vCPUs (AMD EPYC).", "Together these used 22 vCPU-minutes."]}}